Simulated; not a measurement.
{"formula": "MgPtAl4", "space_group": "Cmcm", "property": "Bader charges", "method": {"name": "r²SCAN, with Bader's analysis of the density", "program": "our DFT code", "known_error": "In our tests on over 100 crystals, our DFT code's and VASP's mean charges of an element differed by 0.01 e in the median, and by about 0.3 e at most, in perchlorates, where our DFT code's match a calculation with all the electrons."}, "notes": ["Sites are numbered by element in the order of the structure's list, and are given only where an element's atoms differ by 0.05 e or more.", "A Bader charge is not an oxidation state: in a salt it's usually smaller, and in an alloy it also counts how the atoms share the space.", "Our own script averages the atoms' charges, and gives any maximum of the density on a bond between two like atoms of a non-metal or metalloid to those atoms.", "Electrons between the atoms, as in an electride, count as an atom's unless the density has a maximum there.", "The values leave out spin–orbit coupling."], "structure": {"cell": {"a": 3.923, "b": 14.579, "c": 7.388}, "sites": [["Mg", "4c", 0, 0.3751, 0.25], ["Pt", "4c", 0, 0.7391, 0.25], ["Al", "4a", 0, 0, 0], ["Al", "4c", 0, 0.5684, 0.25], ["Al", "8f", 0, 0.1832, 0.0556]], "relaxed_in": "r²SCAN", "starting_structure": "a guess, made by putting other elements into a known structure and scaling its cell"}, "values": {"mean_charges_e": {"Mg": 1.58, "Pt": -4.44, "Al": 0.71}, "charges_of_unlike_sites_e": {"Al1": -0.74, "Al2": 0.37, "Al3": 1.61}, "mean_basin_volumes_Å3": {"Mg": 6.7, "Pt": 38.0, "Al": 15.2}}, "ground_state": {"method": "r²SCAN", "program": "our DFT code", "energy_above_hull_meV_per_atom": 51, "magnetic_order": "none"}, "run_times": {"this_property": ["Our DFT code, r²SCAN single point with Bader charges (12 atoms, 480 k-points): 12 s on 16 vCPUs (AMD EPYC)."]}}